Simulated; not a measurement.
{"series": "Wet etching by HF₂⁻, with 2 further water molecules: Si–OSiH₃, with OH or OSiH₃ on the centre", "what_changes": "the number of OSiH₃ groups on the centre", "about": "These values are gathered from the members' own records, and the series may have further members that aren't given here. A pair of members is compared in the methods that have both. The methods disagree on it if two put it in opposite orders, each by more than any stated margin, and it's otherwise too close to tell if one is within that margin. Signs are counted likewise. A percentage is null where the mean size is within the margin. Agreement between methods doesn't show that they're right.", "quantities": [{"quantity": "the free-energy barrier at 25 °C, in kJ/mol, as the largest rise from the separate reactants, their complex or an intermediate", "methods_and_checks": ["Each cluster is a free molecule, whose name gives the bond that breaks after a dash, or as atoms 1 and 2 of its SMILES, and one step's rate isn't a film's etch rate. The functionals' values are def2-TZVPD single points by PySCF 2.15.1, in SMD water unless another continuum is named, on B3LYP-D4's structures, which a learned potential proposed, and with B3LYP-D4's vibrations. Any CCSD(T) is Psi4 1.11's DLPNO, with MP2's correction to the basis limit and ωB97M-V's solvation. The separate reactants are the cluster alone, and the etchant with its waters, each at 1 mol/L but for water, which is pure. Every method's barrier is along the path whose top is the lowest found by ωB97M-V, though it may start from a minimum beside that path, and every method's highest free energy is on that same path, which needn't be the lowest by the other methods. These calculations missed their check against measurements. ωB97M-V's barriers are 13 kJ/mol (17%) off on average for molecules in water, and order 49 of 53 clearly different pairs rightly, but its differences are about as far off as the measured ones are large. Against films' etch rates it's 27 kJ/mol (30%) off for Si, Ge and their compounds, and 44 (54%) too low for metals' oxides. It orders only 24 of 35 clear pairs of films rightly, and wrongly makes nitride faster than silica in dilute HF, and Ge slower than Si in H₂O₂."], "members": [{"member": "Si(OH)₃–OSiH₃", "note": "Associative.", "ωB97M-V": 50.0, "PBE0-D3(BJ)": 55.2, "r²SCAN-D4": 46.8, "LC-ωPBE-D3(BJ)": 59.8, "CCSD(T)": 55.7, "ωB97M-V in C-PCM": 47.9}, {"member": "Si(OSiH₃)(OH)₂–OSiH₃", "note": "Associative.", "ωB97M-V": 52.7, "PBE0-D3(BJ)": 60.8, "r²SCAN-D4": 51.7, "LC-ωPBE-D3(BJ)": 62.3, "CCSD(T)": 58.5, "ωB97M-V in C-PCM": 52.1}], "agreement": {"margin": 4.0, "all methods": {"on_each_member's_sign": {"agree": 2, "disagree": 0}, "on_each_pair's_order": {"agree": 0, "disagree": 0, "too_close_to_tell": 1}}, "PBE0-D3(BJ) against ωB97M-V": {"on_each_member's_sign": {"agree": 2, "disagree": 0}, "on_each_pair's_order": {"agree": 0, "disagree": 0, "too_close_to_tell": 1}, "mean_difference": 6.65, "mean_absolute_difference_as_percent_of_the_mean_size": 13.0, "mean_absolute_difference_in_changes_between_members_as_percent_of_their_mean_size": null}, "r²SCAN-D4 against ωB97M-V": {"on_each_member's_sign": {"agree": 2, "disagree": 0}, "on_each_pair's_order": {"agree": 0, "disagree": 0, "too_close_to_tell": 1}, "mean_difference": -2.1, "mean_absolute_difference_as_percent_of_the_mean_size": 4.1, "mean_absolute_difference_in_changes_between_members_as_percent_of_their_mean_size": null}, "LC-ωPBE-D3(BJ) against ωB97M-V": {"on_each_member's_sign": {"agree": 2, "disagree": 0}, "on_each_pair's_order": {"agree": 0, "disagree": 0, "too_close_to_tell": 1}, "mean_difference": 9.7, "mean_absolute_difference_as_percent_of_the_mean_size": 18.9, "mean_absolute_difference_in_changes_between_members_as_percent_of_their_mean_size": null}, "CCSD(T) against ωB97M-V": {"on_each_member's_sign": {"agree": 2, "disagree": 0}, "on_each_pair's_order": {"agree": 0, "disagree": 0, "too_close_to_tell": 1}, "mean_difference": 5.75, "mean_absolute_difference_as_percent_of_the_mean_size": 11.2, "mean_absolute_difference_in_changes_between_members_as_percent_of_their_mean_size": null}, "ωB97M-V in C-PCM against ωB97M-V": {"on_each_member's_sign": {"agree": 2, "disagree": 0}, "on_each_pair's_order": {"agree": 0, "disagree": 0, "too_close_to_tell": 1}, "mean_difference": -1.35, "mean_absolute_difference_as_percent_of_the_mean_size": 2.6, "mean_absolute_difference_in_changes_between_members_as_percent_of_their_mean_size": null}}}, {"quantity": "the path's highest free energy above the separate reactants at 25 °C, in kJ/mol", "methods_and_checks": ["Each cluster is a free molecule, whose name gives the bond that breaks after a dash, or as atoms 1 and 2 of its SMILES, and one step's rate isn't a film's etch rate. The functionals' values are def2-TZVPD single points by PySCF 2.15.1, in SMD water unless another continuum is named, on B3LYP-D4's structures, which a learned potential proposed, and with B3LYP-D4's vibrations. Any CCSD(T) is Psi4 1.11's DLPNO, with MP2's correction to the basis limit and ωB97M-V's solvation. The separate reactants are the cluster alone, and the etchant with its waters, each at 1 mol/L but for water, which is pure. Every method's barrier is along the path whose top is the lowest found by ωB97M-V, though it may start from a minimum beside that path, and every method's highest free energy is on that same path, which needn't be the lowest by the other methods. These calculations missed their check against measurements. ωB97M-V's barriers are 13 kJ/mol (17%) off on average for molecules in water, and order 49 of 53 clearly different pairs rightly, but its differences are about as far off as the measured ones are large. Against films' etch rates it's 27 kJ/mol (30%) off for Si, Ge and their compounds, and 44 (54%) too low for metals' oxides. It orders only 24 of 35 clear pairs of films rightly, and wrongly makes nitride faster than silica in dilute HF, and Ge slower than Si in H₂O₂."], "members": [{"member": "Si(OH)₃–OSiH₃", "ωB97M-V": 50.0, "PBE0-D3(BJ)": 55.2, "r²SCAN-D4": 46.8, "LC-ωPBE-D3(BJ)": 59.8, "CCSD(T)": 55.7, "ωB97M-V in C-PCM": 47.9}, {"member": "Si(OSiH₃)(OH)₂–OSiH₃", "ωB97M-V": 52.7, "PBE0-D3(BJ)": 60.8, "r²SCAN-D4": 51.7, "LC-ωPBE-D3(BJ)": 62.3, "CCSD(T)": 58.5, "ωB97M-V in C-PCM": 52.1}], "agreement": {"margin": 4.0, "all methods": {"on_each_member's_sign": {"agree": 2, "disagree": 0}, "on_each_pair's_order": {"agree": 0, "disagree": 0, "too_close_to_tell": 1}}, "PBE0-D3(BJ) against ωB97M-V": {"on_each_member's_sign": {"agree": 2, "disagree": 0}, "on_each_pair's_order": {"agree": 0, "disagree": 0, "too_close_to_tell": 1}, "mean_difference": 6.65, "mean_absolute_difference_as_percent_of_the_mean_size": 13.0, "mean_absolute_difference_in_changes_between_members_as_percent_of_their_mean_size": null}, "r²SCAN-D4 against ωB97M-V": {"on_each_member's_sign": {"agree": 2, "disagree": 0}, "on_each_pair's_order": {"agree": 0, "disagree": 0, "too_close_to_tell": 1}, "mean_difference": -2.1, "mean_absolute_difference_as_percent_of_the_mean_size": 4.1, "mean_absolute_difference_in_changes_between_members_as_percent_of_their_mean_size": null}, "LC-ωPBE-D3(BJ) against ωB97M-V": {"on_each_member's_sign": {"agree": 2, "disagree": 0}, "on_each_pair's_order": {"agree": 0, "disagree": 0, "too_close_to_tell": 1}, "mean_difference": 9.7, "mean_absolute_difference_as_percent_of_the_mean_size": 18.9, "mean_absolute_difference_in_changes_between_members_as_percent_of_their_mean_size": null}, "CCSD(T) against ωB97M-V": {"on_each_member's_sign": {"agree": 2, "disagree": 0}, "on_each_pair's_order": {"agree": 0, "disagree": 0, "too_close_to_tell": 1}, "mean_difference": 5.75, "mean_absolute_difference_as_percent_of_the_mean_size": 11.2, "mean_absolute_difference_in_changes_between_members_as_percent_of_their_mean_size": null}, "ωB97M-V in C-PCM against ωB97M-V": {"on_each_member's_sign": {"agree": 2, "disagree": 0}, "on_each_pair's_order": {"agree": 0, "disagree": 0, "too_close_to_tell": 1}, "mean_difference": -1.35, "mean_absolute_difference_as_percent_of_the_mean_size": 2.6, "mean_absolute_difference_in_changes_between_members_as_percent_of_their_mean_size": null}}}]}